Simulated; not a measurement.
{"formula": "Cs3Ge2S4", "space_group": "C2/c", "property": "plasma frequency and Fermi velocity", "method": {"name": "r²SCAN+rVV10", "program": "The DFT code and BoltzTraP2 26.3.1", "known_error": "In our tests on 28 metals, its plasma frequencies missed the measured ones by 13% in the median and were mostly too high, most of all in the magnets Fe and FeSn, at 1.7 and 2.6 times the measured."}, "notes": ["BoltzTraP2 interpolated the bands from 270 irreducible k-points. The sums over the Fermi surface are at 300 K, without spin–orbit coupling. The plasma frequency is Drude's, unscreened. All electrons are taken to have one mean free path λ, which isn't calculated. Correlations that make electrons heavier are left out."], "caution": "The crystal's structure or ground state is in some doubt; see the notes after the results.", "structure": {"cell": {"a": 12.693, "b": 10.567, "c": 9.551, "beta": 103.01}, "sites": [["Cs", "4e", 0, 0.128, 0.25], ["Cs", "8f", 0.1456, 0.3597, 0.6519], ["Ge", "8f", 0.1841, 0.1203, 0.9327], ["S", "8f", 0.1345, 0.3103, 0.0313], ["S", "8f", 0.1797, 0.0385, 0.5838]], "relaxed_in": "r²SCAN+rVV10", "starting_structure": "a guess, made by putting other elements into a known structure and scaling its cell"}, "values": {"plasma_frequency_eV": 1.46, "rms_fermi_velocity_1e5_m_per_s": 2.73, "resistivity_times_mean_free_path_1e-16_ohm_m2": 65.1, "lowest_plasma_frequency_eV": 0.51, "highest_plasma_frequency_eV": 2.15, "resistivity_times_mean_free_path_along_best_axis_1e-16_ohm_m2": 31.2, "resistivity_times_mean_free_path_along_worst_axis_1e-16_ohm_m2": 454}, "ground_state": {"method": "r²SCAN+rVV10", "program": "dft", "energy_above_hull_meV_per_atom": 177, "magnetic_order": "none"}, "notes_on_the_results": {"notes": ["The plasma frequency is 2.15 eV at 2° from c, 1.23 along b and 0.51 at 2° from the normal to the bc plane, with a root mean square of 1.46. On their own k-mesh, these sums have 0.38 states per eV and atom at the Fermi level.", "The resistivity times λ is 31.2 × 10⁻¹⁶ Ω m² along c, 84.3 along b and 454 normal to the bc plane, with a harmonic mean of 65.1.", "The remaining notes are on the crystal's structure and ground state.", "The crystal's relaxation moved far from the starting structure."]}, "run_times": {"this_property": ["r²SCAN+rVV10 single point with band energies, 5 runs (18 atoms, 75 k-points): from 27 s (bands at 44 k-points) to 61 s (bands at 320 k-points) on 16 vCPUs (Intel Xeon), summing to 3.4 min.", "BoltzTraP2, band interpolation and Boltzmann transport, 3 runs (18 atoms, 3 bands): from 2 s (44 irreducible k-points) to 2 s (270 irreducible k-points) on 4 vCPUs (Intel Xeon), summing to 6 s.", "Together these used 54 vCPU-minutes."]}}